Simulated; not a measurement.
{"series": "Selective deposition: HfCp(NMe₂)₃ [(cyclopentadienyl)tris(dimethylamido)hafnium] on a layer of PhSH [benzenethiol] on each surface", "what_changes": "the surface", "about": "These values are gathered from the members' own records, and the series may have further members that aren't given here. A pair of members is compared in the methods that have both. The methods disagree on it if two put it in opposite orders, each by more than any stated margin, and it's otherwise too close to tell if one is within that margin. Signs are counted likewise. A percentage is null where the mean size is within the margin. Agreement between methods doesn't show that they're right.", "quantities": [{"quantity": "the whole precursor's adsorption energy on the full layer, in eV", "methods_and_checks": ["Plane-wave PAW DFT on slabs in the DFT code. Learned potentials proposed the structures, r²SCAN+rVV10 converged them, and any other method is a single point on those. Energies have no zero-point terms. Each member has the fastest of its searched reactions, by transition-state theory at 250 °C and 10 Pa, so the sort can change along the series. A product can fall back until its by-product leaves, or until a further step uses it up, which is assumed to take a second. An H atom that splits off an arriving molecule on a metal is assumed not to return. The layer is one packing in a small periodic cell, on an ideal slab, and a missing molecule repeats in every cell. A real layer has a range of gaps, and boundaries and dirt, and can spread aside to make room. A co-reactant can also change it, as by hydrolysing a silane's remaining ligands. So these numbers don't say whether a real film grows. No barrier in a layer has been checked against a measurement. Forty cases on layers were searched again, from another seed and with twice the effort. In r²SCAN+rVV10, 76 bound states moved by 0.06 eV on average (5% of the binding), and three were lower by 0.2 to 0.9 eV. 126 reactions' tops moved by 0.15 eV (13% of their mean distance from the gas's level): 12 were lower by 0.2 to 1.3 eV, and 14 higher by 0.2 to 1.0. So the fastest rate at 250 °C moved over a hundredfold on 17 of 75 faces. Both searches share their potentials and their rules for sites, and can miss the same path. These are calculated steps on ideal slabs, and no forecast of whether or where a film grows, even where the methods agree. A rule that we built on such steps called 22 of 50 published cases of selective deposition rightly (44%), where always saying “no selectivity” gets 25."], "members": [{"member": "amorphous Si₃N₄ with 4.3 NH₂ and 4.3 NH per nm²", "r²SCAN+rVV10": -0.73, "rev-vdW-DF2": -0.66, "optB88-vdW": -1.0, "HSE06-D3(BJ)": -0.78, "ωB97M-V": -0.88}, {"member": "bare Ru(0001)", "r²SCAN+rVV10": -0.92, "rev-vdW-DF2": -0.77, "optB88-vdW": -1.03}, {"member": "bare W(110)", "r²SCAN+rVV10": -0.91, "rev-vdW-DF2": -0.79, "optB88-vdW": -1.04}]}, {"quantity": "the energy of the fastest reaction's top on the full layer, from the reactants, in eV"}, {"quantity": "the whole precursor's adsorption energy on the layer with one molecule missing, in eV", "methods_and_checks": ["Plane-wave PAW DFT on slabs in the DFT code. Learned potentials proposed the structures, r²SCAN+rVV10 converged them, and any other method is a single point on those. Energies have no zero-point terms. Each member has the fastest of its searched reactions, by transition-state theory at 250 °C and 10 Pa, so the sort can change along the series. A product can fall back until its by-product leaves, or until a further step uses it up, which is assumed to take a second. An H atom that splits off an arriving molecule on a metal is assumed not to return. The layer is one packing in a small periodic cell, on an ideal slab, and a missing molecule repeats in every cell. A real layer has a range of gaps, and boundaries and dirt, and can spread aside to make room. A co-reactant can also change it, as by hydrolysing a silane's remaining ligands. So these numbers don't say whether a real film grows. No barrier in a layer has been checked against a measurement. Forty cases on layers were searched again, from another seed and with twice the effort. In r²SCAN+rVV10, 76 bound states moved by 0.06 eV on average (5% of the binding), and three were lower by 0.2 to 0.9 eV. 126 reactions' tops moved by 0.15 eV (13% of their mean distance from the gas's level): 12 were lower by 0.2 to 1.3 eV, and 14 higher by 0.2 to 1.0. So the fastest rate at 250 °C moved over a hundredfold on 17 of 75 faces. Both searches share their potentials and their rules for sites, and can miss the same path. These are calculated steps on ideal slabs, and no forecast of whether or where a film grows, even where the methods agree. A rule that we built on such steps called 22 of 50 published cases of selective deposition rightly (44%), where always saying “no selectivity” gets 25."], "members": [{"member": "amorphous Si₃N₄ with 4.3 NH₂ and 4.3 NH per nm²", "r²SCAN+rVV10": -0.87, "rev-vdW-DF2": -0.78, "optB88-vdW": -1.14, "HSE06-D3(BJ)": -0.91, "ωB97M-V": -0.99}, {"member": "bare Ru(0001)", "r²SCAN+rVV10": -2.2, "rev-vdW-DF2": -1.49, "optB88-vdW": -1.54}, {"member": "bare W(110)", "r²SCAN+rVV10": -2.4, "rev-vdW-DF2": -2.0, "optB88-vdW": -1.93}]}, {"quantity": "the energy of the fastest reaction's top on the layer with one molecule missing, from the reactants, in eV"}]}